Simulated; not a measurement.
{"property": "wetting of a surface by a metal: the energies of its first pseudomorphic layers", "metal": "Hf", "substrate": "bare TiC(100)", "series": ["Whole layers on bare TiC(100), by the metal", "Whole layers of Hf, by the substrate"], "slab": "The slab was cut from the bulk crystal, with 4 atomic layers. The lowest 2 are held at the bulk's places. Its cell has 8 atoms. ", "method": "Plane-wave PAW DFT, with a dipole correction, a 16×16 k-mesh shifted off Γ and 0.15 eV of Gaussian smearing, from which the energies are extrapolated to none. r²SCAN+rVV10 (cutoff 450 eV) chose the structures. PBEsol (420 eV), rev-vdW-DF2 (420 eV) and RPBE (420 eV) relaxed those again wherever they give a value, with no wider search. All are on r²SCAN+rVV10's lattice. In the DFT code each final energy had a search for lower electronic states with collinear spins, which doesn't try every magnetic order. There is no spin–orbit, zero-point or thermal term, and no vibrations were calculated. The free atom is in each method's lowest state, which needn't be the real atom's.", "search": "Each layer has one atom in the face's smallest cell. It was relaxed from several symmetric places on each of the lowest stacks so far. Each method then relaxed the best again from a shifted start with no symmetry, while the other places may be saddles. The face's smallest cell allows nothing with a longer period, such as a slightly denser or looser layer, a dislocation, a ripple, or an alloy or antiferromagnetic order within a layer, any of which could lie lower. The clean face is unreconstructed too, which favours wetting where the real one reconstructs.", "definitions": "A layer's energy is the best stack's with it less the best without it, for each atom, over the unstrained bulk metal. If the first is negative, a whole layer is lower than large islands on this bare surface, so the metal wets it in equilibrium. If it's positive, this pseudomorphic layer alone doesn't wet.", "known_errors": "This method missed our own mark against measurements. In r²SCAN+rVV10 the first layer's sign gave the observed growth in 29 of 35 pairs, and wrongly said 'wets' in 1 and 'does not wet' in 5, while guessing that metals alone are wetted gets 29. Most of the latter misses are cobalt's. Real growth needn't be in equilibrium, and no nitride or carbide was among those pairs. On twelve of their own faces, metals' layers, which should be zero, were within 0.04 eV of it (about 1% of their cohesive energies). The smallest cell can hold a layer that isn't stable. ", "layers'_energies_over_the_bulk_metal_eV": {"layer 1": {"r²SCAN+rVV10": 0.12, "PBEsol": 0.08, "rev-vdW-DF2": 0.06, "RPBE": 0.22}, "layer 2": {"r²SCAN+rVV10": -0.28, "PBEsol": -0.27, "rev-vdW-DF2": -0.24, "RPBE": -0.21}, "layer 3": {"r²SCAN+rVV10": 0.18, "PBEsol": 0.1, "rev-vdW-DF2": 0.1, "RPBE": 0.16}}, "agreement_on_the_sign": {"layer 1": "all 4 methods agree", "layer 2": "all 4 methods agree", "layer 3": "all 4 methods agree"}, "first_layer's_change_of_the_surface_energy_J_per_m2": {"r²SCAN+rVV10": 0.21, "PBEsol": 0.13, "rev-vdW-DF2": 0.11, "RPBE": 0.38}, "first_layer's_binding_against_free_atoms_eV": {"r²SCAN+rVV10": 6.56, "PBEsol": 6.98, "rev-vdW-DF2": 6.42, "RPBE": 5.67}, "free_atom's_unpaired_electrons": {"r²SCAN+rVV10": 2.0, "PBEsol": 2.0, "rev-vdW-DF2": 2.0, "RPBE": 2.0}, "bulk_metal_cohesive_energy_eV": {"r²SCAN+rVV10": 6.69, "PBEsol": 7.06, "rev-vdW-DF2": 6.48, "RPBE": 5.89}, "in_r²SCAN+rVV10": {"surface_cell_ang": [[2.542, -1.695], [1.695, 2.542]], "bulk_metal": "hcp, with a = 3.186 Å and c = 5.025 Å", "principal_strains_of_the_layers_percent": {"against fcc (100) at the same volume per atom": [-3.0, -3.0]}, "clean_slab": {"work_function_eV": 4.52}, "with 1 layer": {"neighbours_beneath_from_the_first_layer_up": ["1 C at 2.17 Å, and straight above C at a depth of 2.17 Å"], "top_layer's_other_places_over_this_one_eV": {"2 C at 2.48 Å and 2 Ti at 2.81 Å": 0.61, "1 Ti at 2.68 Å, and straight above Ti at a depth of 2.68 Å": 2.12}, "bader_charges_from_the_first_layer_up_e": [0.37], "Hirshfeld_moments_from_the_first_layer_up_muB": [1.12], "top_layer's_d_band_centre_within_-10_to_8_eV_of_the_Fermi_level_eV": 1.83, "work_function_eV": 4.3, "atoms_ang": ["Ti 0.000 0.000 2.000", "C 2.118 0.424 2.000", "C 0.000 0.000 4.160", "Ti 2.118 0.424 4.160", "Ti 0.000 0.000 6.298", "C 2.118 0.424 6.326", "Ti 2.118 0.424 8.392", "C 0.000 0.000 8.545", "Hf 0.000 0.000 10.719"]}, "with 2 layers": {"neighbours_beneath_from_the_first_layer_up": ["1 C at 2.28 Å, and straight above C at a depth of 2.28 Å", "4 Hf at 3.00 Å, and straight above Ti at a depth of 4.53 Å"], "Hirshfeld_moments_from_the_first_layer_up_muB": [-0.07, 0.55], "top_layer's_d_band_centre_within_-10_to_8_eV_of_the_Fermi_level_eV": 1.74, "work_function_eV": 4.27, "atoms_ang": ["Ti 0.000 0.000 2.000", "C 2.118 0.424 2.000", "C 0.000 0.000 4.160", "Ti 2.118 0.424 4.160", "Ti 0.000 0.000 6.285", "C 2.118 0.424 6.330", "Ti 2.118 0.424 8.384", "C 0.000 0.000 8.556", "Hf 0.000 0.000 10.833", "Hf 2.118 0.424 12.915"]}, "with 3 layers": {"neighbours_beneath_from_the_first_layer_up": ["1 C at 2.27 Å, and straight above C at a depth of 2.27 Å", "4 Hf at 3.12 Å, and straight above Ti at a depth of 4.67 Å", "4 Hf at 3.04 Å, and straight above Hf at a depth of 4.40 Å"], "bader_charges_from_the_first_layer_up_e": [0.3, 0.31, -0.24], "Hirshfeld_moments_from_the_first_layer_up_muB": [0.03, -0.02, 0.56], "top_layer's_d_band_centre_within_-10_to_8_eV_of_the_Fermi_level_eV": 1.78, "work_function_eV": 4.29, "atoms_ang": ["Ti 0.000 0.000 2.000", "C 2.118 0.424 2.000", "C 0.000 0.000 4.160", "Ti 2.118 0.424 4.160", "Ti 0.000 0.000 6.295", "C 2.118 0.424 6.328", "Ti 2.118 0.424 8.392", "C 0.000 0.000 8.542", "Hf 0.000 0.000 10.808", "Hf 2.118 0.424 13.059", "Hf 4.237 0.847 15.204"]}}, "run_times": ["r²SCAN+rVV10 relaxation of a clean slab (8 atoms): 42 s on 16 vCPUs (AMD EPYC).", "r²SCAN+rVV10 relaxation of whole layers, with the search for lower states, in the DFT code, 9 runs (9 to 11 atoms): 120 to 488 s each on 8 vCPUs (AMD EPYC).", "r²SCAN+rVV10 relaxation of whole layers from a shifted start, with no symmetry, in the DFT code, 7 runs (9 to 11 atoms): 86 to 394 s each on 8 vCPUs (AMD EPYC).", "PBEsol relaxation of a clean slab (8 atoms): 7 s on 16 vCPUs (AMD EPYC).", "PBEsol relaxation of whole layers, with the search for lower states, in the DFT code, 3 runs (9 to 11 atoms): 69 to 92 s each on 8 vCPUs (AMD EPYC).", "PBEsol relaxation of whole layers from a shifted start, with no symmetry, in the DFT code, 3 runs (9 to 11 atoms): 96 to 195 s each on 8 vCPUs (AMD EPYC).", "rev-vdW-DF2 relaxation of a clean slab (8 atoms): 9 s on 16 vCPUs (AMD EPYC).", "rev-vdW-DF2 relaxation of whole layers, with the search for lower states, in the DFT code, 3 runs (9 to 11 atoms): 85 to 125 s each on 8 vCPUs (AMD EPYC).", "rev-vdW-DF2 relaxation of whole layers from a shifted start, with no symmetry, in the DFT code, 3 runs (9 to 11 atoms): 92 to 141 s each on 8 vCPUs (AMD EPYC).", "RPBE relaxation of a clean slab (8 atoms): 9 s on 16 vCPUs (AMD EPYC).", "RPBE relaxation of whole layers, with the search for lower states, in the DFT code, 3 runs (9 to 11 atoms): 68 to 112 s each on 8 vCPUs (AMD EPYC).", "RPBE relaxation of whole layers from a shifted start, with no symmetry, in the DFT code, 3 runs (9 to 11 atoms): 76 to 110 s each on 8 vCPUs (AMD EPYC).", "r²SCAN+rVV10 single point of a clean slab, with the search for lower states, in the DFT code (8 atoms): 41 s on 16 vCPUs (AMD EPYC).", "r²SCAN+rVV10 states of a free atom in the DFT code (1 atoms): 61 s on 8 vCPUs (AMD EPYC).", "r²SCAN+rVV10 relaxation of a bulk metal in the DFT code (2 atoms): 16 s on 8 vCPUs (AMD EPYC).", "PBEsol single point of a clean slab, with the search for lower states, in the DFT code (8 atoms): 27 s on 16 vCPUs (AMD EPYC).", "PBEsol states of a free atom in the DFT code (1 atoms): 22 s on 8 vCPUs (AMD EPYC).", "PBEsol relaxation of a bulk metal in the DFT code (2 atoms): 10 s on 8 vCPUs (AMD EPYC).", "rev-vdW-DF2 single point of a clean slab, with the search for lower states, in the DFT code (8 atoms): 26 s on 16 vCPUs (AMD EPYC).", "rev-vdW-DF2 states of a free atom in the DFT code (1 atoms): 70 s on 8 vCPUs (Intel Xeon).", "rev-vdW-DF2 relaxation of a bulk metal in the DFT code (2 atoms): 12 s on 8 vCPUs (AMD EPYC).", "RPBE single point of a clean slab, with the search for lower states, in the DFT code (8 atoms): 24 s on 16 vCPUs (AMD EPYC).", "RPBE states of a free atom in the DFT code (1 atoms): 27 s on 8 vCPUs (AMD EPYC).", "RPBE relaxation of a bulk metal in the DFT code (2 atoms): 22 s on 8 vCPUs (AMD EPYC)."]}